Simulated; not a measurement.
{"material": "Pn-3m SiC₂N₄(100) on P2₁/c ZrO₂(11-1)", "family": "junctions of semiconductors and insulators", "design": {"substrate": "ZrO2", "film": "SiC2N4", "fit": 1}, "method": "Our DFT code. r²SCAN+rVV10 with PAW at 480 eV and a dipole correction, on two stoichiometric slabs that meet at one interface, in vacuum. A metal's slab is about 12 Å thick, and another's about 18 to 22 Å, or less in the densest crystals. The learned potential PET-MAD, with D3, thins the strained film, relaxes each slab's far face, and searches the placings of a few stored endings. It moves a magnetic metal, and some other magnets, only as a whole, and those thin as a usual metal does. For up to three pairs of endings, DFT then relaxes up to 6 Å on each side of the interface, with the rest of the film rigid, and the same atoms of each slab alone. The values are those of the pair with the highest work of separation less the cost of its two cuts, which is the potential's less what the bare slabs gain in DFT. Band edges are the unstrained bulk crystals' in HSE06, plus spin–orbit shifts from r²SCAN in VASP where an element is as heavy as Cu (in a magnet, only with Se, Br, Te or I). They are lined up by the atoms' potentials in each slab's middle, and followed to the interface along any field there. Where a metal's carriers enter r²SCAN's own bands, they are read just behind the relaxed atoms. The crystals were relaxed once beforehand in VASP's r²SCAN+rVV10, and PET-MAD ranked their faces.", "check_against_measurements": {"summary": "The valence offsets were compared with published measurements on 103 pairs, whatever face was measured, and the conduction offsets on 40, many of them derived from measured gaps. They were 0.91 and 0.93 eV off (root mean square). Half of the valence offsets were within 0.38 eV, but 19 missed by over 1 eV, and the worst by 3.9 eV. Sorted afterwards, those with a face that is said to be made neutral by a partly filled plane, or with a warning of a field, did no better than predicting no change, and those with a gap of over 6 eV were about 1.2 eV off. The work and the dipole are unchecked. About a fifth of the library was added after this comparison: most of its magnets, ordered alloys and semimetals, every crystal of over 24 atoms, and those with Pr, Nd or a noble gas.", "properties": {"valence offset": {"bar": "missed, with a mean error in a change of 0.92 eV, against a bar of 0.35 and 1.76 for predicting no change", "least_change_taken_as_resolved": "0.95 eV"}, "conduction offset": {"bar": "missed, with a mean error in a change of 0.70 eV, against a bar of 0.35 and 1.42 for predicting no change", "least_change_taken_as_resolved": "0.95 eV"}}}, "no_result": "In the learned potential PET-MAD the two crystals' atoms mix at once, so the search found no abrupt interface.", "run_times": ["HSE06 band edges of a bulk crystal in our DFT code, 2 runs (12 to 14 atoms): 7 s each on 16 vCPUs (AMD EPYC).", "r²SCAN+rVV10 potentials and edges of a bulk crystal in our DFT code, 2 runs (12 to 14 atoms): 5 to 6 s each on 16 vCPUs (AMD EPYC)."]}